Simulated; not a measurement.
{"formula": "Ga7S10", "space_group": "R32", "property": "orbital make-up of the electronic states", "method": {"name": "r²SCAN, with Löwdin's projections of the states", "program": "our DFT code", "known_error": "In our tests on 61 crystals, our DFT code and VASP agreed within 0.05 eV on a centre and 1 point on a share nine times in ten, but another choice of orbitals often changes a share by 10 to 60% of itself, and typically moves a centre by 0.1 eV, or by 0.3 for an early metal's d and 0.7 for a metal's p."}, "notes": ["Our DFT code projects the states on free atoms' orbitals, made orthogonal by Löwdin's method, and our own script averages over energy, so counts and shares are approximate.", "A shell's centre is the mean energy of the middle 80% of its filled states, over all its element's atoms, and its marks are the means around their 10% and 90% points. Its count includes its share of the bonds, so a formally empty shell has one too.", "Energies are from the valence-band top, and states are counted down to −17 eV. A shell may have gaps between its marks, so its centre is a mean and needn't be a level. Weight in a distant band can pull a mark far out, and the centre too.", "The shares of the highest filled and the lowest empty state are means over any states that are degenerate with them. Those within 0.3 eV can differ, since a flatter band nearby can outweigh that state.", "The rest of the states lies in shells that aren't named, such as most elements' outer s, or in no orbital, as between the atoms.", "The remaining notes are on the crystal's structure and ground state.", "The gap in r²SCAN is typically 20 to 30% too narrow, by our tests."], "structure": {"cell": {"a": 12.852, "c": 16.15}, "sites": [["Ga", "6c", 0, 0, 0.0759], ["Ga", "18f", 0.0073, 0.4177, 0.7498], ["Ga", "18f", 0.0781, 0.1937, 0.2732], ["S", "6c", 0, 0, 0.3257], ["S", "9d", 0.5796, 0, 0], ["S", "9e", 0.1835, 0, 0.5], ["S", "18f", 0.0322, 0.4632, 0.3889], ["S", "18f", 0.0638, 0.8754, 0.1338]], "relaxed_in": "r²SCAN", "starting_structure": "a guess, made by putting other elements into another crystal's structure, and relaxing or resizing it with learned potentials"}, "values": {"filled_shells": {"Ga 4s": {"electrons_per_atom": 1.0, "centre_eV": -7.37, "lower_mark_eV": -13.6, "upper_mark_eV": -3.9}, "Ga 4p": {"electrons_per_atom": 1.7, "centre_eV": null, "lower_mark_eV": null, "upper_mark_eV": -1.8}, "S 3p": {"electrons_per_atom": 4.5, "centre_eV": -2.69, "lower_mark_eV": -5.9, "upper_mark_eV": -0.8}}, "shares_within_0.3_eV_of_the_valence_band_top_percent": {"S 3p": 96, "Ga 4p": 2, "the rest": 2}, "shares_within_0.3_eV_of_the_conduction_band_bottom_percent": {"Ga 4s": 36, "S 3p": 26, "Ga 4p": 21, "the rest": 17}, "shares_of_the_highest_filled_state_percent": {"S 3p": 97, "Ga 4p": 1, "the rest": 1}, "shares_of_the_lowest_empty_state_percent": {"Ga 4p": 31, "Ga 4s": 28, "S 3p": 22, "the rest": 19}}, "ground_state": {"method": "r²SCAN", "program": "our DFT code", "energy_above_hull_meV_per_atom": 5, "magnetic_order": "none"}, "notes_on_the_results": {"notes": ["Part of Ga 4p lies far down, among the s bands, which pull its lower mark down to −13.3 eV, and can pull its centre too, which comes out at −6.04 eV, so neither is given as a value."]}, "run_times": {"this_property": ["Our DFT code, r²SCAN single point with density of states (34 atoms, 3×3×3 k-mesh, 6×6×6 k-mesh for the density of states): 97 s on 16 vCPUs (AMD EPYC)."]}}